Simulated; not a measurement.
{"material": "amorphous Si₇₂Sr₂₈ oxide", "family": "silicate, aluminate and oxynitride glasses", "design": {"Al": 0, "Mg": 0, "Sr": 28, "La": 0, "Y": 0, "Sc": 0, "Ta": 0, "Ti": 0, "nitrogen": 0}, "nominal_atomic_percent": {"Si": 26.47, "Sr": 10.29, "O": 63.23}, "method": "One small cell of this glass, which a learned potential quenched from the melt. r²SCAN in the DFT code relaxed the atoms without spin, in a cell whose volume the potential had set, and HSE06 was run on the result. A gap lies between a cell's highest filled and lowest empty levels at Γ, so tail and defect states count. The formation energy is from the elements' crystals and O₂ and N₂ molecules, with no correction. The quench is many orders of magnitude faster than any real melt's, and the glass has no hydrogen or pores, so a deposited film may be denser or lighter. This composition may crystallise or unmix when it is really melted.", "check_against_measurements": "None of these values has been checked against measurements.", "atoms_in_the_cell": {"O": 50, "Si": 21, "Sr": 8}, "shows_crystalline_order": false, "formation_energy_ev_per_atom": -3.02, "r2scan_gap_ev": 4.43, "hse06_gap_ev": 5.525, "relaxation": {"converged": true, "steps": 9, "energy_change_ev": -0.14, "largest_force_left_ev_per_angstrom": 0.047}, "structure_from_the_learned_potential": {"cubic_cell_side_angstrom": 10.626, "positions_angstrom": {"O": [[10.379, 0.128, 0.755], [0.065, 4.092, 7.213], [5.23, 5.745, 0.763], [10.114, 6.935, 7.439], [3.334, 7.667, 7.422], [5.058, 0.856, 10.066], [8.651, 3.256, 8.638], [8.214, 5.446, 10.234], [9.207, 2.897, 3.424], [3.814, 9.296, 5.382], [10.394, 8.595, 9.501], [3.789, 4.563, 7.877], [4.263, 2.959, 4.26], [0.08, 5.795, 5.329], [3.97, 8.005, 0.724], [6.622, 0.173, 7.894], [7.665, 9.613, 5.62], [6.747, 3.484, 3.932], [7.295, 7.398, 2.337], [2.995, 0.741, 3.729], [2.181, 5.733, 6.438], [9.497, 8.272, 1.2], [10.566, 6.138, 2.783], [8.418, 3.448, 5.99], [1.523, 0.908, 6.222], [5.688, 4.133, 6.193], [2.894, 8.881, 2.972], [4.077, 10.284, 7.882], [9.793, 1.531, 7.085], [9.301, 7.9, 4.518], [8.282, 9.804, 3.016], [4.891, 2.227, 7.819], [10.411, 9.584, 7.103], [1.389, 5.821, 8.582], [5.76, 8.488, 6.98], [8.161, 8.584, 8.038], [4.219, 1.979, 1.702], [2.493, 5.822, 1.201], [1.358, 8.534, 0.827], [9.996, 10.589, 4.829], [4.969, 5.519, 4.016], [3.739, 6.436, 9.43], [8.39, 5.404, 4.202], [6.327, 4.374, 8.726], [3.063, 10.478, 0.841], [2.014, 3.037, 2.921], [7.267, 3.063, 0.305], [5.302, 10.001, 3.346], [7.183, 9.404, 0.584], [2.688, 2.073, 9.992]], "Si": [[0.06, 0.366, 6.331], [9.823, 8.403, 8.002], [2.945, 6.087, 7.988], [8.865, 9.453, 4.504], [5.37, 4.096, 4.615], [7.648, 4.008, 9.69], [8.322, 3.745, 4.416], [9.77, 6.345, 4.143], [3.8, 9.957, 3.862], [9.384, 3.101, 7.228], [4.139, 8.942, 6.935], [8.006, 8.696, 1.75], [3.652, 1.263, 0.287], [3.365, 2.224, 3.124], [0.579, 5.718, 6.966], [5.22, 3.851, 7.698], [5.179, 0.743, 8.435], [3.789, 6.334, 0.434], [10.548, 9.242, 0.387], [2.846, 8.967, 1.329], [7.099, 9.437, 7.139]], "Sr": [[6.718, 0.992, 1.57], [5.936, 7.738, 4.247], [0.208, 6.144, 0.317], [0.239, 1.377, 2.771], [2.21, 5.394, 3.655], [2.137, 2.615, 7.788], [6.443, 7.311, 9.921], [7.102, 5.02, 1.9]]}}, "structure_relaxed_by_dft": {"cubic_cell_side_angstrom": 10.626, "positions_angstrom": {"O": [[10.484, 0.155, 0.764], [0.062, 4.109, 7.281], [5.255, 5.73, 0.811], [10.124, 6.958, 7.464], [3.423, 7.628, 7.432], [5.044, 0.833, 10.048], [8.648, 3.223, 8.65], [8.176, 5.409, 10.214], [9.206, 3.008, 3.418], [3.728, 9.277, 5.36], [10.324, 8.668, 9.501], [3.753, 4.546, 7.865], [4.267, 2.938, 4.233], [0.038, 5.758, 5.366], [4.008, 7.965, 0.783], [6.612, 0.171, 7.899], [7.728, 9.719, 5.62], [6.739, 3.518, 3.941], [7.331, 7.395, 2.225], [2.965, 0.739, 3.701], [2.16, 5.774, 6.455], [9.571, 8.298, 1.233], [10.531, 6.132, 2.819], [8.422, 3.505, 6.008], [1.577, 0.855, 6.278], [5.658, 4.095, 6.196], [2.827, 8.883, 2.958], [4.076, 10.252, 7.857], [9.832, 1.569, 7.03], [9.317, 7.921, 4.548], [8.305, 9.801, 3.03], [4.837, 2.19, 7.802], [10.384, 9.601, 7.081], [1.386, 5.838, 8.616], [5.776, 8.544, 6.833], [8.133, 8.593, 8.004], [4.228, 1.964, 1.692], [2.509, 5.8, 1.24], [1.398, 8.513, 0.728], [10.075, 10.607, 4.797], [4.91, 5.514, 4.057], [3.746, 6.384, 9.465], [8.341, 5.462, 4.227], [6.281, 4.296, 8.75], [3.096, 10.457, 0.847], [2.022, 3.037, 2.887], [7.282, 3.02, 0.309], [5.252, 9.961, 3.332], [7.264, 9.464, 0.589], [2.654, 2.058, 10.033]], "Si": [[0.097, 0.376, 6.32], [9.798, 8.428, 8.004], [2.94, 6.076, 8.019], [8.919, 9.484, 4.511], [5.345, 4.089, 4.614], [7.623, 3.967, 9.688], [8.302, 3.801, 4.43], [9.749, 6.352, 4.181], [3.75, 9.944, 3.843], [9.384, 3.119, 7.234], [4.136, 8.927, 6.889], [8.076, 8.719, 1.737], [3.646, 1.247, 0.288], [3.356, 2.213, 3.1], [0.577, 5.729, 7.003], [5.176, 3.813, 7.702], [5.155, 0.72, 8.421], [3.807, 6.301, 0.468], [10.593, 9.273, 0.385], [2.85, 8.943, 1.315], [7.106, 9.468, 7.096]], "Sr": [[6.666, 0.977, 1.544], [5.939, 7.7, 4.125], [0.261, 6.128, 0.353], [0.226, 1.446, 2.743], [2.179, 5.398, 3.672], [2.093, 2.595, 7.845], [6.455, 7.331, 10.037], [7.167, 4.965, 1.868]]}}, "run_times": ["a learned potential's quench at 7 K/ps in LAMMPS, 4 melts to a run, 4 runs (400 atoms): 3,514 to 3,549 s each on 4 vCPUs (AMD EPYC).", "a learned potential's quench of 6 small cells in LAMMPS (79 atoms): 183 s on 4 vCPUs (AMD EPYC).", "r²SCAN relaxation, 6 runs (79 to 81 atoms): 33 to 66 s each on 16 vCPUs (AMD EPYC).", "r²SCAN single point, 6 runs (79 to 81 atoms): 9 to 24 s each on 16 vCPUs (AMD EPYC, Intel Xeon).", "HSE06 single point, 6 runs (79 to 81 atoms): 21 to 32 s each on 16 vCPUs (AMD EPYC)."]}